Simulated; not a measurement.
{"formula": "Tl2InP2S7", "space_group": "C2/m", "property": "Bader charges", "method": {"name": "r²SCAN+rVV10, with Bader's analysis of the density", "program": "our DFT code", "known_error": "In our tests on over 100 crystals, our DFT code's and VASP's mean charges of an element differed by 0.01 e in the median, and by about 0.3 e at most, in perchlorates, where our DFT code's match a calculation with all the electrons."}, "notes": ["Sites are numbered by element in the order of the structure's list, and are given only where an element's atoms differ by 0.05 e or more.", "A Bader charge is not an oxidation state: in a salt it's usually smaller, and in an alloy it also counts how the atoms share the space.", "Our own script averages the atoms' charges, and gives any maximum of the density on a bond between two like atoms of a non-metal or metalloid to those atoms.", "The values leave out spin–orbit coupling.", "The remaining notes are on the crystal's structure and ground state.", "The gap in r²SCAN+rVV10 is typically 20 to 30% too narrow, by our tests."], "values": {"mean_charges_e": {"Tl": 0.69, "In": 1.44, "P": 1.46, "S": -0.82}, "charges_of_unlike_sites_e": {"P1": 1.37, "P2": 1.56, "S1": -0.88, "S2": -0.83, "S3": -0.81, "S4": -0.81, "S5": -0.81}, "mean_basin_volumes_Å3": {"Tl": 29.8, "In": 15.2, "P": 10.6, "S": 28.6}}, "structure": {"cell": {"a": 13.88, "b": 10.687, "c": 8.488, "beta": 109.22}, "sites": [["Tl", "8j", 0.1705, 0.2023, 0.643], ["In", "4g", 0, 0.3106, 0], ["P", "4i", 0.0645, 0, 0.9444], ["P", "4i", 0.3937, 0, 0.6742], ["S", "4i", 0.0064, 0, 0.6958], ["S", "4i", 0.2753, 0, 0.4628], ["S", "4i", 0.3554, 0, 0.8944], ["S", "8j", 0.0216, 0.3391, 0.3074], ["S", "8j", 0.1492, 0.1553, 0.0415]], "relaxed_in": "r²SCAN+rVV10", "starting_structure": "a guess, made by putting other elements into another crystal's structure, and relaxing or resizing it with learned potentials"}, "ground_state": {"method": "r²SCAN+rVV10", "program": "our DFT code", "energy_above_hull_meV_per_atom": 0, "magnetic_order": "none"}, "run_times": {"this_property": ["Our DFT code, r²SCAN+rVV10 single point with Bader charges (24 atoms, 75 k-points): 21 s on 16 vCPUs (Intel Xeon)."]}}